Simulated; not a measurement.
{"series": "Pairs of In on a site of Zn with a defect on a site of Zn in wurtzite ZnO, at the charge +1", "what_changes": "the partner", "about": "These values are gathered from the members' own records, and the series may have further members that aren't given here. A pair of members is compared in the methods that have both. The methods disagree on it if two put it in opposite orders, each by more than any stated margin, and it's otherwise too close to tell if one is within that margin. Signs are counted likewise. A percentage is null where the mean size is within the margin. Agreement between methods doesn't show that they're right.", "quantities": [{"quantity": "the relaxation volume with the Fermi level tied to the conduction band's edge, in Å³", "methods_and_checks": ["Plane-wave PAW DFT, from supercells' stresses, with each method on its own lattice. Against measurements, and as a share of their mean size, HSE06 missed the volumes of 12 dopants in Si, Ge, GaAs and diamond by 20% on average, the pressure shifts of 16 levels in Si, Ge, GaAs and InP by 19%, and the traceless dipoles of 6 defects in Si and diamond by 26%, with every clear sign right. Most of those levels' shifts are largely the band's own. No other host was checked, and so no oxide or nitride."], "members": [{"member": "Ag on a site of Zn", "HSE06": 17.3, "DD-r²SCAN": 16.8, "r²SCAN": 16.8}, {"member": "Cu on a site of Zn", "HSE06": 10.7, "DD-r²SCAN": 10.4, "r²SCAN": 10.2, "HSEsol": 10.2}, {"member": "a vacancy of Zn", "HSE06": 13.9, "DD-r²SCAN": 12.7, "HSEsol": 11.9}], "agreement": {"margin": 0.7, "all methods": {"on_each_member's_sign": {"agree": 3, "disagree": 0}, "on_each_pair's_order": {"agree": 3, "disagree": 0}}, "DD-r²SCAN against HSE06": {"on_each_member's_sign": {"agree": 3, "disagree": 0}, "on_each_pair's_order": {"agree": 3, "disagree": 0}, "mean_difference": -0.667, "mean_absolute_difference_as_percent_of_the_mean_size": 4.8, "mean_absolute_difference_in_changes_between_members_as_percent_of_their_mean_size": 13.6}, "r²SCAN against HSE06": {"on_each_member's_sign": {"agree": 2, "disagree": 0}, "on_each_pair's_order": {"agree": 1, "disagree": 0}, "mean_difference": -0.5, "mean_absolute_difference_as_percent_of_the_mean_size": 3.6, "mean_absolute_difference_in_changes_between_members_as_percent_of_their_mean_size": 0.0}, "HSEsol against HSE06": {"on_each_member's_sign": {"agree": 2, "disagree": 0}, "on_each_pair's_order": {"agree": 1, "disagree": 0}, "mean_difference": -1.25, "mean_absolute_difference_as_percent_of_the_mean_size": 10.2, "mean_absolute_difference_in_changes_between_members_as_percent_of_their_mean_size": 46.9}}}]}